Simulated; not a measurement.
{"material": "Im-3m K(110) on Pnma LaLuO₃(001)", "family": "metals on semiconductors and insulators", "design": {"substrate": "LaLuO3", "film": "K", "fit": 1}, "method": "One abrupt interface between two stoichiometric slabs in vacuum, at 0 K, with the film strained to the substrate. Indices are on the axes of each space group's standard setting. Each crystal was relaxed beforehand in r²SCAN+rVV10 in VASP. The learned potential PET-MAD ranked its faces and endings, and with D3 chose the arrangement, and but for magnetic metals and some other magnets set the film's thinning and inner displacements and each slab's far face, which DFT holds as they are. r²SCAN+rVV10 in our DFT code (PAW, 480 eV, dipole correction) relaxed up to 6 Å on each side of the interface, and the same atoms of each slab alone, for up to three pairs of endings. The values are those of the pair with the highest work of separation less the cost of its two cuts, which is the potential's less what the bare slabs gain in DFT. Band edges are those of the unstrained bulk crystals in HSE06, plus any spin–orbit shift from r²SCAN in VASP, lined up by the atoms' potentials in each slab's middle, and followed to the interface along any field there.", "check_against_measurements": {"summary": "The barriers were compared with published measurements on 249 pairs, whatever face was measured and with a pair's two barriers related by its measured gap, and were 0.45 eV off for electrons and 0.53 for holes (root mean square), with the largest misses on wide gaps. Their differences between two substrates under one metal beat predicting none, though for electrons only narrowly without the gaps of over 5 eV, but those between two metals on one substrate didn't: they were 0.44 eV off against 0.38, though 70% of those measured at 0.2 eV or more had the right sign. The works were compared with those of 62 pairs, mostly from liquid drops on ceramics or glass and then raised by 28% (the median by which the solid metals' calculated surface energies exceed their liquids' measured surface tensions), and were 0.76 J/m² too high on average, most of all on nitrides, SiC and diamond, and their differences were worse than predicting none (1.04 against 0.54 J/m²). The dipole is unchecked. Where two metals' barriers were calculated to differ by 0.65 eV or more, the measured difference was typically a third of that, so a ranking of metals is the calculation's, and may not hold in real contacts. The 25 electron barriers that were calculated at 0.6 eV or less, with 1.5 eV or more for holes, were 0.5 eV too low on average. About a fifth of the library was added after this comparison: most of its magnets, ordered alloys and semimetals, every crystal of over 24 atoms, and those with Pr, Nd or a noble gas. Eleven electron barriers with those metals, seven of them Cr's, were then 0.77 eV off, or 0.43 without Cr on BN, which was 2.2 eV too low. Three more were stopped unfinished.", "properties": {"electron barrier": {"bar": "missed, with an error in a change of substrate of 0.63 eV, against a bar of 0.40 and 1.31 for predicting no change", "least_change_taken_as_resolved": "0.65 eV"}, "hole barrier": {"bar": "missed, with an error in a change of substrate of 0.80 eV, against a bar of 0.40 and 1.71 for predicting no change", "least_change_taken_as_resolved": "0.8 eV"}}, "failed": {"a barrier's change between two metals on one substrate": "an error of 0.44 eV, against a bar of 0.40 and 0.38 for predicting no change", "work of separation": "an error in a change of 1.04 J/m², against a bar of 0.45 and 0.54 for predicting no change"}}, "known_limit": "Against measurements of liquid metals on crystals with a gap, this method's works of separation did worse than predicting no change. They are those of ideal, clean faces, and can be many times the measured ones, above all on diamond, SiC and nitrides. Where our DFT code holds a lanthanide's 4f shell in the core, it uses pslibrary's PAW files with an added f projector. That projector was set by agreement with VASP, so a repeat in VASP isn't wholly independent.", "warnings": ["The 4f electrons of Lu are held in the core, as for a trivalent atom, by pslibrary's PAW files with an added f projector that was set by agreement with VASP.", "Nothing tests how far the two crystals would react in time, or whether this interface could be grown. Other faces, endings or oxygen contents can give very different values."], "caution": "Some of these results are doubtful; see the notes after them.", "substrate": {"formula": "LaLuO3", "space_group": "Pnma", "lattice_lengths_A": [5.956, 8.295, 5.778], "face": "(001)", "cells_in_the_ending": 1, "outer_planes_before_relaxing": "O₂, O at 0.5 Å, La₂Lu₂ at 1.1 Å, O at 1.8 Å", "on_the_relaxed_bare_face": "each element's outermost atom lies at a depth of 0.0 Å for O, 0.5 Å for La and 0.8 Å for Lu", "hse06_gap_eV": 6.56, "r2scan_rvv10_gap_without_spin_orbit_coupling_eV": 5.11, "spin_orbit_coupling_included": true, "bare_ionisation_energy_eV": 6.22, "bare_electron_affinity_eV": -0.34}, "film": {"formula": "K", "space_group": "Im-3m", "lattice_lengths_A": [5.304, 5.304, 5.304], "face": "(110)", "cells_in_the_ending": 1, "outer_planes_before_relaxing": "K, K at 3.8 Å", "note": "The lattice lengths are the unstrained crystal's, and the bare levels the strained film's.", "bare_work_function_eV": 2.46}, "fit": "8 cells of K(110) on 3 of LaLuO₃(001), with [001] along [110], in 148.2 Å² and 242 atoms; the film is strained by −2.8% and −4.2% in the plane and +1.8% along its normal", "values": {"electron_barrier_eV": 2.65, "hole_barrier_eV": 3.91, "work_of_separation_J_per_m2": 0.4, "shortest_distance_across_A": 2.59, "interface_dipole_eV": 0.15}, "standard_errors": {}, "definitions": {"electron_barrier_eV": "The substrate's conduction edge less the Fermi level.", "hole_barrier_eV": "The Fermi level less the substrate's valence edge.", "work_of_separation_J_per_m2": "The energy to part the interface into two relaxed slabs, with the film still strained.", "shortest_distance_across_A": "The shortest distance between an atom of the substrate and one of the film.", "interface_dipole_eV": "How far joining raises the film's levels against the substrate's, from where a common vacuum level puts them."}, "search": ["the learned potential PET-MAD, with D3's dispersion, relaxed 32 placings, and has a work of separation of 0.37 J/m² for this one", "LaLuO₃ ends, before relaxing and in one cell of its face, in O₂, O at 0.5 Å, La₂Lu₂ at 1.1 Å, O at 1.8 Å"], "other_endings": [], "bonding": "shortest distance across 2.59 Å (K–O, the film's atom first); contacts within 1.17 times their covalent radii and 0.7 Å of both atoms' shortest: K–O 4.7 per nm² at 2.59–3.04 Å, K–Lu 2.0 per nm² at 3.38–4.41 Å, K–La 0.7 per nm² at 4.70 Å", "structure": {"cell_A": [[5.956, 8.295, 0.0], [-11.912, 8.295, 0.0], [0.0, 0.0, 48.0]], "symbols": "O O O La Lu Lu La O O O O O O La Lu Lu La O O O O O O La Lu Lu La O O O O O O La Lu Lu La O O O O O O La Lu Lu La O O O O O O La Lu Lu La O O O O O O La Lu Lu La O O O O O O La Lu Lu La O O O O O O La Lu Lu La O O O O O O La Lu Lu La O O O O O O La Lu Lu La O O O O O O La Lu Lu La O O O O O O La Lu Lu La O O O O O O La Lu Lu La O O O O O O La Lu Lu La O O O O O O La Lu Lu La O O O O O O La Lu Lu La O O O O O O La Lu Lu La O O O O O O La Lu Lu La O O O O O O La Lu Lu La O O O O O O La Lu Lu La O O O K K K K K K K K K K K K K K K K K K K K K K K K K K K K K K K K", "substrate_atoms": 210, "positions_from_the_learned_potential_A": [[-3.79, 12.27, 7.45], [-3.79, 8.47, 7.45], [-5.56, 14.52, 7.85], [-2.77, 10.37, 8.21], [-5.75, 8.27, 8.33], [-5.75, 12.47, 8.33], [-3.12, 14.52, 8.03], [-0.35, 10.37, 8.54], [-1.74, 13.0, 9.39], [-7.69, 7.74, 9.39], [-4.92, 12.74, 10.2], [-10.87, 7.99, 10.21], [-3.25, 10.37, 10.46], [-6.28, 6.22, 11.03], [-2.96, 8.28, 11.13], [-2.96, 12.46, 11.13], [-5.64, 10.37, 11.26], [-8.65, 6.22, 11.83], [-1.21, 11.88, 12.31], [-1.21, 8.86, 12.31], [-4.15, 11.93, 12.91], [-4.15, 8.81, 12.91], [-5.67, 14.52, 13.37], [-2.69, 10.37, 13.96], [-5.96, 8.3, 14.04], [-5.96, 12.44, 14.04], [-3.27, 14.52, 14.12], [-0.28, 10.37, 14.71], [-1.8, 12.95, 15.17], [-7.76, 7.78, 15.17], [-4.78, 12.95, 15.8], [-10.74, 7.78, 15.8], [-3.26, 10.37, 16.26], [-6.25, 6.22, 16.85], [-2.98, 8.3, 16.93], [-2.98, 12.44, 16.93], [-5.67, 10.37, 17.01], [-8.65, 6.22, 17.6], [-1.18, 11.93, 18.06], [-1.18, 8.81, 18.06], [-4.15, 11.93, 18.69], [-4.15, 8.81, 18.69], [-5.67, 14.52, 19.15], [-2.69, 10.37, 19.74], [-5.96, 8.3, 19.82], [-5.96, 12.44, 19.82], [-3.27, 14.52, 19.9], [-0.28, 10.37, 20.49], [-1.8, 12.95, 20.95], [-7.76, 7.78, 20.95], [-4.79, 12.97, 21.61], [-10.75, 7.77, 21.61], [-3.27, 10.36, 22.05], [-6.23, 6.22, 22.66], [-3.0, 8.3, 22.7], [-2.99, 12.43, 22.7], [-5.65, 10.34, 22.76], [-8.61, 6.22, 23.36], [-1.19, 11.93, 23.87], [-1.2, 8.85, 23.85], [-4.21, 11.86, 24.44], [-4.21, 8.74, 24.52], [-5.55, 14.51, 25.16], [-2.72, 10.34, 25.56], [-6.1, 8.35, 25.66], [-6.03, 12.4, 25.53], [-3.09, 14.54, 25.61], [-0.2, 10.34, 26.32], [-2.11, 12.65, 26.54], [-8.09, 8.11, 26.57], [2.16, 3.97, 7.45], [-9.75, 8.47, 7.45], [0.39, 6.22, 7.85], [-8.73, 10.37, 8.21], [-11.71, 8.27, 8.33], [0.2, 4.17, 8.33], [2.84, 6.22, 8.03], [-6.31, 10.37, 8.54], [-7.69, 13.0, 9.39], [4.22, 7.74, 9.39], [1.04, 4.44, 10.2], [1.04, 7.99, 10.21], [-9.21, 10.37, 10.46], [-6.28, 14.51, 11.03], [-8.91, 8.28, 11.13], [-8.91, 12.46, 11.13], [0.31, 2.07, 11.26], [3.26, 6.22, 11.83], [-7.16, 11.88, 12.31], [-7.16, 8.86, 12.31], [1.8, 3.64, 12.91], [-10.11, 8.81, 12.91], [0.28, 6.22, 13.37], [-8.65, 10.37, 13.96], [0.0, 0.0, 14.04], [-0.0, 4.15, 14.04], [2.69, 6.22, 14.12], [-6.24, 10.37, 14.71], [-7.76, 12.95, 15.17], [4.15, 7.78, 15.17], [1.18, 4.66, 15.8], [1.18, 7.78, 15.8], [-9.22, 10.37, 16.26], [-6.25, 14.52, 16.85], [-8.93, 8.3, 16.93], [2.98, 4.15, 16.93], [0.29, 2.07, 17.01], [3.26, 6.22, 17.6], [-7.13, 11.93, 18.06], [-7.13, 8.81, 18.06], [1.8, 3.64, 18.69], [-10.11, 8.81, 18.69], [0.28, 6.22, 19.15], [-8.65, 10.37, 19.74], [0.0, 0.0, 19.82], [-0.0, 4.15, 19.82], [2.69, 6.22, 19.9], [-6.24, 10.37, 20.49], [-7.76, 12.95, 20.95], [4.15, 7.78, 20.95], [1.16, 4.65, 21.62], [1.16, 7.74, 21.6], [-9.22, 10.38, 22.07], [-6.24, 14.54, 22.61], [-8.95, 8.31, 22.7], [2.96, 4.15, 22.71], [0.29, 2.09, 22.79], [3.3, 6.21, 23.4], [-7.14, 11.9, 23.83], [-7.15, 8.81, 23.89], [1.75, 3.68, 24.53], [-10.17, 8.84, 24.48], [0.28, 6.22, 25.12], [-8.65, 10.39, 25.51], [5.83, 8.32, 25.58], [-0.17, 4.12, 25.63], [2.81, 6.15, 25.66], [-6.14, 10.39, 26.28], [-7.93, 12.69, 26.53], [3.87, 8.01, 26.49], [-3.79, 3.97, 7.45], [2.16, 8.47, 7.45], [-5.56, 6.22, 7.85], [-2.77, 2.07, 8.21], [0.2, 8.27, 8.33], [-5.75, 4.17, 8.33], [-3.12, 6.22, 8.03], [-0.35, 2.07, 8.54], [-1.74, 4.7, 9.39], [-1.74, 7.74, 9.39], [-4.92, 4.44, 10.2], [-4.92, 7.99, 10.21], [2.7, 10.37, 10.46], [-0.33, 6.22, 11.03], [3.0, 8.28, 11.13], [-2.96, 4.16, 11.13], [0.31, 10.37, 11.26], [-2.7, 6.22, 11.83], [-1.21, 3.59, 12.31], [4.75, 8.86, 12.31], [-4.15, 3.64, 12.91], [1.8, 8.81, 12.91], [-5.67, 6.22, 13.37], [-2.69, 2.07, 13.96], [-0.0, 8.3, 14.04], [0.0, 12.44, 14.04], [-3.27, 6.22, 14.12], [-0.28, 2.07, 14.71], [-1.8, 4.66, 15.17], [-1.8, 7.78, 15.17], [-4.78, 4.66, 15.8], [-4.78, 7.78, 15.8], [2.7, 10.37, 16.26], [-0.29, 6.22, 16.85], [2.98, 8.3, 16.93], [-2.98, 4.15, 16.93], [0.29, 10.37, 17.01], [-2.7, 6.22, 17.6], [-1.18, 3.64, 18.06], [4.78, 8.81, 18.06], [-4.15, 3.64, 18.69], [1.8, 8.81, 18.69], [-5.67, 6.22, 19.15], [-2.69, 2.07, 19.74], [-0.0, 8.3, 19.82], [0.0, 12.44, 19.82], [-3.27, 6.22, 19.9], [-0.28, 2.07, 20.49], [-1.8, 4.66, 20.95], [-1.8, 7.78, 20.95], [-4.8, 4.67, 21.61], [-4.82, 7.8, 21.63], [2.7, 10.37, 22.06], [-0.29, 6.19, 22.62], [2.95, 8.29, 22.71], [-3.0, 4.15, 22.71], [0.31, 10.4, 22.77], [-2.67, 6.23, 23.39], [-1.17, 3.68, 23.83], [4.81, 8.75, 23.79], [-4.25, 3.63, 24.46], [1.73, 8.84, 24.44], [-5.72, 6.22, 25.18], [-2.74, 2.08, 25.54], [-0.1, 8.33, 25.53], [-0.12, 12.38, 25.64], [-3.16, 6.3, 25.65], [-0.37, 2.06, 26.14], [-2.16, 4.4, 26.52], [-2.02, 8.08, 26.54], [1.15, 10.46, 40.55], [-0.34, 8.39, 36.74], [1.19, 10.38, 32.73], [-0.72, 8.89, 28.84], [-4.81, 14.61, 40.55], [-6.3, 12.54, 36.74], [-4.81, 14.55, 32.68], [-6.8, 12.17, 28.94], [-6.3, 6.31, 40.55], [-1.83, 12.54, 36.74], [-6.26, 6.22, 33.03], [-1.92, 12.72, 29.18], [-1.83, 6.31, 40.55], [-3.32, 4.24, 36.74], [-1.74, 6.38, 32.93], [-3.1, 4.28, 29.09], [-0.34, 2.16, 40.55], [4.13, 8.39, 36.74], [-0.31, 2.08, 32.99], [4.08, 8.31, 29.13], [-7.79, 10.46, 40.55], [-9.28, 8.39, 36.74], [-7.74, 10.4, 32.98], [-9.08, 8.48, 29.09], [-3.32, 10.46, 40.55], [-4.81, 8.39, 36.74], [-3.27, 10.52, 33.0], [-4.77, 8.4, 29.53], [2.64, 6.31, 40.55], [1.15, 4.24, 36.74], [2.8, 6.3, 33.14], [1.05, 4.56, 29.67]], "relaxed_positions_A": [[-3.79, 12.27, 7.45], [-3.79, 8.47, 7.45], [-5.56, 14.52, 7.85], [-2.77, 10.37, 8.21], [-5.75, 8.27, 8.33], [-5.75, 12.47, 8.33], [-3.12, 14.52, 8.03], [-0.35, 10.37, 8.54], [-1.74, 13.0, 9.39], [-7.69, 7.74, 9.39], [-4.92, 12.74, 10.2], [-10.87, 7.99, 10.21], [-3.25, 10.37, 10.46], [-6.28, 6.22, 11.03], [-2.96, 8.28, 11.13], [-2.96, 12.46, 11.13], [-5.64, 10.37, 11.26], [-8.65, 6.22, 11.83], [-1.21, 11.88, 12.31], [-1.21, 8.86, 12.31], [-4.15, 11.93, 12.91], [-4.15, 8.81, 12.91], [-5.67, 14.52, 13.37], [-2.69, 10.37, 13.96], [-5.96, 8.3, 14.04], [-5.96, 12.44, 14.04], [-3.27, 14.52, 14.12], [-0.28, 10.37, 14.71], [-1.8, 12.95, 15.17], [-7.76, 7.78, 15.17], [-4.78, 12.95, 15.8], [-10.74, 7.78, 15.8], [-3.26, 10.37, 16.26], [-6.25, 6.22, 16.85], [-2.98, 8.3, 16.93], [-2.98, 12.44, 16.93], [-5.67, 10.37, 17.01], [-8.65, 6.22, 17.6], [-1.18, 11.93, 18.06], [-1.18, 8.81, 18.06], [-4.15, 11.93, 18.69], [-4.15, 8.81, 18.69], [-5.67, 14.52, 19.15], [-2.69, 10.37, 19.74], [-5.96, 8.3, 19.82], [-5.96, 12.44, 19.82], [-3.27, 14.52, 19.9], [-0.28, 10.37, 20.49], [-1.8, 12.95, 20.95], [-7.76, 7.78, 20.95], [-4.76, 12.96, 21.56], [-10.7, 7.75, 21.54], [-3.26, 10.37, 22.04], [-6.22, 6.23, 22.65], [-2.99, 8.3, 22.7], [-2.99, 12.44, 22.69], [-5.64, 10.34, 22.78], [-8.62, 6.22, 23.35], [-1.16, 11.96, 23.82], [-1.17, 8.81, 23.79], [-4.2, 11.88, 24.42], [-4.2, 8.76, 24.49], [-5.61, 14.5, 25.05], [-2.72, 10.37, 25.57], [-6.1, 8.34, 25.61], [-6.04, 12.41, 25.49], [-3.13, 14.55, 25.62], [-0.2, 10.36, 26.21], [-2.08, 12.67, 26.47], [-8.04, 8.09, 26.53], [2.16, 3.97, 7.45], [-9.75, 8.47, 7.45], [0.39, 6.22, 7.85], [-8.73, 10.37, 8.21], [-11.71, 8.27, 8.33], [0.2, 4.17, 8.33], [2.84, 6.22, 8.03], [-6.31, 10.37, 8.54], [-7.69, 13.0, 9.39], [4.22, 7.74, 9.39], [1.04, 4.44, 10.2], [1.04, 7.99, 10.21], [-9.21, 10.37, 10.46], [-6.28, 14.51, 11.03], [-8.91, 8.28, 11.13], [-8.91, 12.46, 11.13], [0.31, 2.07, 11.26], [3.26, 6.22, 11.83], [-7.16, 11.88, 12.31], [-7.16, 8.86, 12.31], [1.8, 3.64, 12.91], [-10.11, 8.81, 12.91], [0.28, 6.22, 13.37], [-8.65, 10.37, 13.96], [0.0, 0.0, 14.04], [0.0, 4.15, 14.04], [2.69, 6.22, 14.12], [-6.24, 10.37, 14.71], [-7.76, 12.95, 15.17], [4.15, 7.78, 15.17], [1.18, 4.66, 15.8], [1.18, 7.78, 15.8], [-9.22, 10.37, 16.26], [-6.25, 14.52, 16.85], [-8.93, 8.3, 16.93], [2.98, 4.15, 16.93], [0.29, 2.07, 17.01], [3.26, 6.22, 17.6], [-7.13, 11.93, 18.06], [-7.13, 8.81, 18.06], [1.8, 3.64, 18.69], [-10.11, 8.81, 18.69], [0.28, 6.22, 19.15], [-8.65, 10.37, 19.74], [0.0, 0.0, 19.82], [0.0, 4.15, 19.82], [2.69, 6.22, 19.9], [-6.24, 10.37, 20.49], [-7.76, 12.95, 20.95], [4.15, 7.78, 20.95], [1.2, 4.68, 21.55], [1.19, 7.79, 21.57], [-9.24, 10.37, 22.07], [-6.25, 14.54, 22.61], [-8.96, 8.3, 22.7], [2.95, 4.15, 22.7], [0.27, 2.08, 22.84], [3.24, 6.2, 23.38], [-7.11, 11.95, 23.77], [-7.12, 8.76, 23.83], [1.77, 3.68, 24.52], [-10.15, 8.81, 24.48], [0.26, 6.24, 25.07], [-8.65, 10.39, 25.54], [5.78, 8.3, 25.49], [-0.21, 4.14, 25.54], [2.79, 6.14, 25.67], [-6.19, 10.39, 26.16], [-7.92, 12.69, 26.5], [3.86, 8.04, 26.44], [-3.79, 3.97, 7.45], [2.16, 8.47, 7.45], [-5.56, 6.22, 7.85], [-2.77, 2.07, 8.21], [0.2, 8.27, 8.33], [-5.75, 4.17, 8.33], [-3.12, 6.22, 8.03], [-0.35, 2.07, 8.54], [-1.74, 4.7, 9.39], [-1.74, 7.74, 9.39], [-4.92, 4.44, 10.2], [-4.92, 7.99, 10.21], [2.7, 10.37, 10.46], [-0.33, 6.22, 11.03], [3.0, 8.28, 11.13], [-2.96, 4.16, 11.13], [0.31, 10.37, 11.26], [-2.7, 6.22, 11.83], [-1.21, 3.59, 12.31], [4.75, 8.86, 12.31], [-4.15, 3.64, 12.91], [1.8, 8.81, 12.91], [-5.67, 6.22, 13.37], [-2.69, 2.07, 13.96], [0.0, 8.3, 14.04], [0.0, 12.44, 14.04], [-3.27, 6.22, 14.12], [-0.28, 2.07, 14.71], [-1.8, 4.66, 15.17], [-1.8, 7.78, 15.17], [-4.78, 4.66, 15.8], [-4.78, 7.78, 15.8], [2.7, 10.37, 16.26], [-0.29, 6.22, 16.85], [2.98, 8.3, 16.93], [-2.98, 4.15, 16.93], [0.29, 10.37, 17.01], [-2.7, 6.22, 17.6], [-1.18, 3.64, 18.06], [4.78, 8.81, 18.06], [-4.15, 3.64, 18.69], [1.8, 8.81, 18.69], [-5.67, 6.22, 19.15], [-2.69, 2.07, 19.74], [0.0, 8.3, 19.82], [0.0, 12.44, 19.82], [-3.27, 6.22, 19.9], [-0.28, 2.07, 20.49], [-1.8, 4.66, 20.95], [-1.8, 7.78, 20.95], [-4.78, 4.66, 21.58], [-4.79, 7.79, 21.59], [2.77, 10.37, 22.08], [-0.28, 6.19, 22.63], [2.97, 8.29, 22.72], [-2.98, 4.15, 22.72], [0.34, 10.39, 22.79], [-2.73, 6.25, 23.36], [-1.03, 3.93, 23.64], [4.94, 8.52, 23.61], [-4.23, 3.63, 24.45], [1.74, 8.84, 24.44], [-5.71, 6.23, 25.08], [-2.92, 2.07, 25.78], [-0.12, 8.33, 25.5], [-0.13, 12.41, 25.58], [-3.16, 6.31, 25.64], [-0.57, 2.07, 25.7], [-2.14, 4.39, 26.47], [-2.03, 8.11, 26.5], [1.19, 10.46, 40.73], [-0.3, 8.38, 36.91], [1.24, 10.41, 32.73], [-0.78, 8.84, 28.78], [-4.77, 14.6, 40.73], [-6.26, 12.53, 36.91], [-4.79, 14.51, 32.69], [-6.79, 12.11, 28.81], [-6.26, 6.31, 40.73], [-1.79, 12.53, 36.91], [-6.23, 6.21, 33.13], [-1.82, 12.74, 29.05], [-1.79, 6.31, 40.73], [-3.28, 4.24, 36.91], [-1.73, 6.37, 33.06], [-2.84, 4.43, 29.04], [-0.3, 2.16, 40.73], [4.16, 8.38, 36.91], [-0.3, 2.07, 33.11], [4.17, 8.16, 29.04], [-7.75, 10.46, 40.73], [-9.24, 8.38, 36.91], [-7.75, 10.41, 33.06], [-8.99, 8.34, 29.01], [-3.28, 10.46, 40.73], [-4.77, 8.38, 36.91], [-3.23, 10.51, 33.12], [-4.77, 8.39, 29.57], [2.67, 6.31, 40.73], [1.18, 4.24, 36.91], [2.76, 6.34, 33.23], [1.11, 4.47, 29.73]], "largest_force_eV_per_A": 0.146}, "notes_on_the_results": {"warnings": ["Relaxation hadn't settled in the joined cell (0.15 eV/Å)."]}, "run_times": ["structure search with the learned potential PET-MAD and D3 (242 atoms): 571 s on 16 vCPUs (AMD EPYC).", "r²SCAN+rVV10 potentials and edges of a bulk crystal in our DFT code (20 atoms): 13 s on 16 vCPUs (AMD EPYC).", "HSE06 band edges of a bulk crystal in our DFT code (20 atoms): 108 s on 60 vCPUs (AMD EPYC).", "r²SCAN+rVV10 relaxation of a slab in our DFT code, 3 runs (242 atoms): 5,776 to 13,383 s each on 60 vCPUs (AMD EPYC, Intel Xeon).", "r²SCAN+rVV10 single point of a slab in our DFT code (242 atoms): 8,766 s on 60 vCPUs (Intel Xeon).", "r²SCAN+rVV10 relaxation of a slab in our DFT code, 2 runs (32 to 210 atoms): 66 to 2,568 s each on 16 vCPUs (AMD EPYC, Intel Xeon).", "r²SCAN+rVV10 single point of a slab in our DFT code, 2 runs (32 to 210 atoms): 58 to 2,062 s each on 16 vCPUs (AMD EPYC, Intel Xeon).", "r²SCAN+rVV10 relaxation of a slab in our DFT code, with no result as it stopped with an error, 6 runs: 2 to 6 s each on 16 vCPUs (AMD EPYC, Intel Xeon)."]}